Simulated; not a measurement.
{"formula": "IrAlSi", "space_group": "Pmn2_1", "property": "Bader charges", "method": {"name": "r²SCAN, with Bader's analysis of the density", "program": "our DFT code", "known_error": "In our tests on over 100 crystals, our DFT code's and VASP's mean charges of an element differed by 0.01 e in the median, and by about 0.3 e at most, in perchlorates, where our DFT code's match a calculation with all the electrons."}, "notes": ["Sites are numbered by element in the order of the structure's list, and are given only where an element's atoms differ by 0.05 e or more.", "A Bader charge is not an oxidation state: in a salt it's usually smaller, and in an alloy it also counts how the atoms share the space.", "Our own script averages the atoms' charges, and gives any maximum of the density on a bond between two like atoms of a non-metal or metalloid to those atoms.", "Electrons between the atoms, as in an electride, count as an atom's unless the density has a maximum there.", "The values leave out spin–orbit coupling."], "structure": {"cell": {"a": 3.583, "b": 6.232, "c": 7.705}, "sites": [["Ir", "2a", 0, 0.026, 0], ["Ir", "2a", 0, 0.4434, 0.2013], ["Al", "2a", 0, 0.2272, 0.6962], ["Al", "2a", 0, 0.6723, 0.4786], ["Si", "2a", 0, 0.0755, 0.3114], ["Si", "2a", 0, 0.6445, 0.9187]], "relaxed_in": "r²SCAN", "starting_structure": "a guess, made by putting other elements into another crystal's structure, and relaxing or resizing it with learned potentials"}, "values": {"mean_charges_e": {"Ir": -2.97, "Al": 2.06, "Si": 0.91}, "charges_of_unlike_sites_e": {"Ir1": -3.11, "Ir2": -2.83, "Al1": 2.01, "Al2": 2.11, "Si1": 1.15, "Si2": 0.66}, "mean_basin_volumes_Å3": {"Ir": 26.4, "Al": 5.7, "Si": 10.9}}, "ground_state": {"method": "r²SCAN", "program": "our DFT code", "energy_above_hull_meV_per_atom": 9, "magnetic_order": "none"}, "run_times": {"this_property": ["Our DFT code, r²SCAN single point with Bader charges (12 atoms, 540 k-points): 21 s on 16 vCPUs (AMD EPYC)."]}}